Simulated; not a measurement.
{"formula": "Gd3Al4CmO12", "space_group": "Pm", "property": "effective masses", "method": {"name": "r²SCAN without spin–orbit coupling or phonons, as the bare bands' conductivity masses, averaged over each edge's carriers at 300 K", "program": "The DFT code and BoltzTraP2 26.3.1"}, "notes": ["A carrier's mass is the harmonic mean over directions.", "The distance to the next band is the least at one k-point, among the states within 0.1 eV of the edge.", "A density-of-states mass is that of one band with both spins which would hold as many carriers.", "The moments are held in their order, which a real crystal may have lost at 300 K. Another order, even of nearly the same energy, can halve or double a heavy mass.", "Values are capped at 50 mₑ. A heavier mass is only rough, and the interpolation's noise can make it far too light.", "The calculated cell is nearly 2 copies of a smaller one. That folds the bands, so the next band can be the same one, brought from another wavevector.", "In reality an actinide's 5f bands are much changed by spin–orbit coupling and by correlation, which are left out, so the figures for any edge that is made of them are only a rough guide.", "The remaining notes are on the crystal's structure and ground state.", "Nearly all the compounds of Cm from which the hull is built are copies of like elements' compounds, so a missing competing phase is likelier than usual.", "The gap in r²SCAN is typically 20 to 30% too narrow, by our tests.", "With spin–orbit coupling a gap in r²SCAN is usually too narrow, so it needn't be nearer the real one than the gap without.", "r²SCAN can choose the wrong magnetic order, or give one to a crystal that really has none."], "caution": "Some of these results are doubtful; see the notes after them.", "structure": {"cell": {"a": 5.266, "b": 7.464, "c": 5.308, "beta": 90.09}, "sites": [["Gd", "1a", 0, 0, 0], ["Gd", "1a", 0.484, 0, 0.4984], ["Gd", "1b", 0.5, 0.5, 0.4248], ["Al", "2c", 0.4914, 0.2487, 0.9618], ["Al", "2c", 0.9912, 0.2488, 0.4625], ["Cm", "1b", 0.9829, 0.5, 0.9295], ["O", "1a", 0.5655, 0, 0.9457], ["O", "1a", 0.9184, 0, 0.4489], ["O", "1b", 0.0647, 0.5, 0.4712], ["O", "1b", 0.4246, 0.5, 0.9778], ["O", "2c", 0.2092, 0.21, 0.7446], ["O", "2c", 0.2729, 0.2101, 0.2441], ["O", "2c", 0.7074, 0.2882, 0.6775], ["O", "2c", 0.7714, 0.285, 0.1815]], "relaxed_in": "r²SCAN", "starting_structure": "a guess, made by putting other elements into another crystal's structure, with its cell estimated from like compounds, by learned potentials and a fit to DFT's volumes"}, "values": {"electron_mass_mₑ": "over 50", "electron_masses_by_direction_mₑ": {"along b": "over 50", "at 10° from [10−1]": "over 50", "at 9° from [101]": "over 50"}, "electron_density_of_states_mass_mₑ": 32, "effective_density_of_conduction_states_at_300_K_per_cm3": 4.5e+21, "distance_to_the_next_conduction_band_of_its_spin_eV": 0.0, "distance_to_the_conduction_bottom_of_the_other_spin_eV": 0.05, "hole_mass_mₑ": 5.6, "hole_masses_by_direction_mₑ": {"at 5° from a": 2.3, "at 5° from the normal to the ab plane": 15, "along b": 26}, "hole_density_of_states_mass_mₑ": 5.5, "effective_density_of_valence_states_at_300_K_per_cm3": 3.2e+20, "distance_to_the_next_valence_band_of_its_spin_eV": 0.11, "distance_to_the_valence_top_of_the_other_spin_eV": 0.8}, "ground_state": {"method": "r²SCAN", "program": "dft", "energy_above_hull_meV_per_atom": 2, "magnetic_order": "ferrimagnetic"}, "notes_on_the_results": {"notes": ["Electrons: 110 mₑ along b, 120 at 10° from [10−1] and 230 at 9° from [101], with a harmonic mean of 140. Their density-of-states mass, that of one band with both spins which would hold as many carriers as all their valleys do, is 31.9 mₑ. At the edge's own wavevector, the next band of its spin lies 0.05 eV higher. Among the states within 0.1 eV of the edge, that vertical distance falls to zero. The other spin's edge lies about 0.05 eV higher."], "on_the_method": {"known_error": "We have no test on magnets or on bands as narrow as its electrons' and holes', whose masses depend strongly on the functional, and whose real carriers often hop as small polarons."}}, "run_times": {"this_property": ["r²SCAN single point with band energies, 6 runs (20 atoms, 200 k-points, spin-polarised): from 84 s (bands at 1 k-point) to 4.8 min (bands at 296 k-points) on 16 vCPUs (Intel Xeon), summing to 19 min.", "BoltzTraP2, band interpolation and Boltzmann transport (20 atoms, 28 bands, 420 irreducible k-points): 12 s on 4 vCPUs (AMD EPYC).", "Together these used 5.2 vCPU-hours."]}}